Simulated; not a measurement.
{"reaction": "BBr3 + AlI3 → BBr2I + AlBrI2", "what": "Exchange of ligands in the gas: Br on B changes places with I on the Al of AlI3.", "about": "One reaction of two uncharged molecules in the gas. The first is a precursor for atomic layer or chemical vapour deposition, a fragment of one or the product of its earlier exchanges, and the other a co-reactant, etchant, by-product or radical that it may meet. Such reactions run where doses overlap, and are only analogues of those on a surface. The reaction was listed by rule, so the same pair may react faster in another way, and its molecules may never have been made. Each is taken as a monomer, though some, such as BH3 and many of Al's, dimerise. Formulas show which atoms are joined, and no multiple bonds.", "method": {"program": "PySCF 2.15.1, in Gaussian basis sets with density fitting. Elements beyond Kr have scalar-relativistic core potentials, and lighter ones no relativity.", "search": "The learned potential OrbMol-v2 searched each molecule's shapes, conformers and spins. It sought the path from random guesses with the bonds half made, and by drawing the free molecules together, and followed each saddle down on both sides. Isomers of one complex are taken to interconvert freely.", "structures": "The lowest few forms of each molecule and the lowest path's saddles were relaxed in ωB97X-D3(BJ), in def2-TZVP with def2-SVP on C and H. So were that path's intermediates, and the reactants' complex and the deepest one where the potential binds them by over 34 kJ/mol, in one whole spin. That functional also gave the harmonic vibrations (by finite differences), the dipoles, the Mayer bond orders and the Hirshfeld charges, whose free atoms are spherical, spin-restricted Hartree–Fock ones.", "energies": "Single points on those structures in def2-TZVPD, with no counterpoise correction. ωB97M-V is the main method, and each molecule has the spin that is lowest in it. Open shells are unrestricted, and so is a singlet saddle, pair's complex or molecule with a partly filled d shell, where ωB97X-D3(BJ) finds that lower. Those states were tested for stability only in that functional, from which the others start. The d⁰ molecules of Cr, Ru and Os were tested too, unless a doubt says otherwise, but are taken as open shells only where all four functionals prefer that by 8 kJ/mol or more, since exact exchange favours it. Other singlet molecules are restricted and untested. r²SCAN has no exact exchange, and usually puts barriers too low. Spin–orbit coupling is left out, but for the levels of free O, OH and halogen atoms, which are from separate first-order PBE0 runs in our DFT code.", "CCSD(T)": "On restricted Hartree–Fock orbitals with a frozen core, in def2-TZVPP, plus MP2's change on going to def2-QZVPP. It isn't extrapolated to a complete basis. Transition metals' outer s and p shells, and the d shells of Ga to Br and In to I, are correlated in these valence bases with no counterpoise correction, which overbinds their saddles and complexes (by up to 26 kJ/mol, or 39%, in a few tests in MP2).", "thermal_terms": "Ideal gases at 1 bar, of rigid rotors with unscaled harmonic vibrations, each in one conformer. The entropy of modes under about 100 cm⁻¹ is damped by Grimme's formula. All the methods share these terms.", "rates": "Transition-state theory from the free reactants over each saddle, with Eckart's tunnelling. That is in series with their meeting, as hard spheres 5 Å across, and with the products' parting, by detailed balance with such a meeting (or for a single product, with its falling apart at kT/h). They're forward rates, in the limit of high pressure, with any complex in a steady state. An error of 10 kJ/mol changes one eightfold at 300 °C. The shared entropies' error can be tenfold too, and isn't in the spread."}, "known_errors": ["Against measurements on small molecules, ωB97M-V missed three of our five marks. Its reaction enthalpies are off by 7 kJ/mol on average (8%) in 27 cases with no transition metal, which passed, and by 20 (24%) in 14 with one, which missed. Its 16 rates of abstraction are off threefold on average, which passed. Its 12 other rates are off twentyfold, and their changes between like cases by 106%, which missed. The worst are its only two of transition metals: Ti(NMe2)4 with NH3 is ten million times too slow, for no known reason, and Fe(CO)4 with H2, which changes spin, 20,000 times too fast. Its 20 activation energies are off by 7 kJ/mol (42%), which missed. In that order CCSD(T), which lacks that Ti case, is off by 6%, 16%, elevenfold, eightfold and 21%. Four more cases have no calculated rate. Nearly all the rates are of silanes and germanes, and none is of Mo, W, Ru, Rh or Ir, nor of an exchange between centres, a silylation, an addition to an oxo or a transfer of O.", "In 47 random cases with a rate, most of them small, a separate search from other random starts gave one over ten times higher in 1 (2%), by 300,000 times, and over ten times lower in 2.", "DFT refines only the potential's lowest saddle for a stage, unless that fails. "], "molecules": {"BBr3": {"spin": "singlet", "reacting_bonds": ["B–Br 1.89 Å, order 1.38"], "charges_e": ["B +0.09"], "dipole_D": 0.0, "symmetry_number": 6}, "AlI3": {"spin": "singlet", "reacting_bonds": ["Al–I 2.43 Å, order 1.29"], "charges_e": ["Al +0.35"], "dipole_D": 0.01, "symmetry_number": 6}, "BBr2I": {"spin": "singlet", "reacting_bonds": ["B–I 2.10 Å, order 1.35"], "charges_e": ["B +0.06"], "dipole_D": 0.14, "symmetry_number": 2}, "AlBrI2": {"spin": "singlet", "reacting_bonds": ["Al–Br 2.23 Å, order 1.26"], "charges_e": ["Al +0.38"], "dipole_D": 0.42, "symmetry_number": 2}}, "reaction_enthalpy_at_298_K_kJ_mol": {"ωB97M-V": 6.5, "PW6B95-D3(BJ)": 6.8, "PBE0-D3(BJ)": 7.4, "r²SCAN-D4": 5.7, "CCSD(T)": 4.6, "range": "2.8 kJ/mol, of values near zero", "signs": "agree"}, "of_which_zero_point_kJ_mol": -0.4, "reaction_entropy_at_298_K_J_mol_K": 19.6, "ωB97M-V_reaction_free_energy_at_1_bar_kJ_mol": {"100 °C": -0.9, "200 °C": -2.9, "300 °C": -4.9, "400 °C": -6.9}, "paths": [{"whole_spin": "singlet", "tries": 192, "path": "The lowest found. A lower one may exist.", "stages": [{"saddle_between": "the reactants' complex and an intermediate with both the old and the new bonds, by descents in DFT", "imaginary_mode_cm-1": "111i", "enthalpy_over_the_free_reactants_at_298_K_kJ_mol": {"ωB97M-V": -18.9, "PW6B95-D3(BJ)": -24.6, "PBE0-D3(BJ)": -26.1, "r²SCAN-D4": -13.5, "CCSD(T)": -17.6, "range": "12.6 kJ/mol, 63% of their mean size", "signs": "agree"}, "of_which_zero_point_kJ_mol": 0.2, "entropy_at_298_K_J_mol_K": -173.2, "parting": ["B–Br 1.99 Å, order 1.02", "Al–I 2.49 Å, order 1.02"], "forming": ["B–I 2.92 Å, order 0.29", "Al–Br 2.54 Å, order 0.53"], "charge_on_the_first_reactants_atoms_e": 0.14, "structure_Å": "Br 0.00 0.00 0.00; B -1.03 1.42 0.95; Br -0.07 2.38 2.26; Br -2.90 1.21 1.00; Al -0.55 1.00 -2.27; I 1.50 0.58 -3.52; I -2.63 -0.08 -2.96; I -0.81 3.28 -1.29"}, {"saddle_between": "an intermediate with both the old and the new bonds and the products' complex, by descents in DFT", "imaginary_mode_cm-1": "128i", "enthalpy_over_the_free_reactants_at_298_K_kJ_mol": {"ωB97M-V": -16.6, "PW6B95-D3(BJ)": -22.5, "PBE0-D3(BJ)": -23.8, "r²SCAN-D4": -12.0, "CCSD(T)": -17.5, "range": "11.8 kJ/mol, 64% of their mean size", "signs": "agree"}, "of_which_zero_point_kJ_mol": -0.1, "entropy_at_298_K_J_mol_K": -172.0, "parting": ["B–Br 2.71 Å, order 0.28", "Al–I 2.69 Å, order 0.60"], "forming": ["B–I 2.20 Å, order 1.00", "Al–Br 2.30 Å, order 0.98"], "charge_on_the_first_reactants_atoms_e": -0.08, "structure_Å": "Br 0.00 0.00 0.00; B 1.68 -0.87 0.01; Br 1.96 -2.55 -0.81; Br 3.02 0.73 -1.72; Al 3.64 1.81 0.22; I 2.09 3.56 0.92; I 6.04 2.11 0.57; I 3.02 -0.37 1.68"}], "lowest_complexes_found": [{"what": "an intermediate with both the old and the new bonds", "enthalpy_over_the_free_reactants_at_298_K_kJ_mol": {"ωB97M-V": -21.9, "PW6B95-D3(BJ)": -27.4, "PBE0-D3(BJ)": -32.6, "r²SCAN-D4": -15.6, "range": "17.0 kJ/mol, 70% of their mean size", "signs": "agree"}, "entropy_at_298_K_J_mol_K": -165.3, "parting": ["B–Br 2.12 Å, order 0.81", "Al–I 2.59 Å, order 0.78"], "forming": ["B–I 2.31 Å, order 0.83", "Al–Br 2.42 Å, order 0.72"], "charge_on_the_first_reactants_atoms_e": -0.09}, {"what": "the products' complex", "enthalpy_over_the_free_reactants_at_298_K_kJ_mol": {"ωB97M-V": -26.9, "PW6B95-D3(BJ)": -33.0, "PBE0-D3(BJ)": -32.4, "r²SCAN-D4": -23.3, "range": "9.7 kJ/mol, 34% of their mean size", "signs": "agree"}, "entropy_at_298_K_J_mol_K": -155.2, "parting": ["B–Br 4.36 Å, order 0.00", "Al–I 2.76 Å, order 0.50"], "forming": ["B–I 2.14 Å, order 1.16", "Al–Br 2.25 Å, order 1.18"], "charge_on_the_first_reactants_atoms_e": -0.08}]}], "rates": {"°C": [100, 200, 300, 400], "log10_rate_constant_cm3_per_molecule_and_s": {"ωB97M-V": [-13.4, -13.9, -14.2, -14.4], "PW6B95-D3(BJ)": [-12.6, -13.3, -13.7, -14.0], "PBE0-D3(BJ)": [-12.4, -13.1, -13.6, -13.9], "r²SCAN-D4": [-14.1, -14.5, -14.7, -14.8], "CCSD(T)": [-13.5, -13.9, -14.2, -14.4], "range": [1.7, 1.4, 1.1, 0.9]}, "ωB97M-V_log10_chance_per_collision": [-3.7, -4.2, -4.6, -4.8], "ωB97M-V_limited_at_300_°C_by": "a saddle", "ωB97M-V_tunnelling_factor_at_the_highest_saddle": [1.0, 1.0, 1.0, 1.0]}, "doubts": ["Some of these results are doubtful; see the notes after them."], "notes_on_the_results": {"doubts": ["Its highest saddle lies below the free reactants in electronic energy, where transition-state theory overstates the rate. No barrier was sought on the way into the complex before it."]}, "run_times": ["search over shapes, conformers and spins, with the learned potential OrbMol-v2, 4 runs (4 atoms): 13 to 15 s each on 4 vCPUs (AMD EPYC).", "ωB97X-D3(BJ) relaxations and vibrations, and single points in four functionals, in PySCF, 4 runs (4 atoms): 116 to 130 s each on 8 vCPUs (AMD EPYC).", "search for a reaction's path, with the learned potential OrbMol-v2, 2 runs (8 atoms): 125 to 193 s each on 16 vCPUs (AMD EPYC).", "ωB97X-D3(BJ) saddle search and vibrations, and single points in four functionals, in PySCF, 2 runs (8 atoms): 3,238 to 3,590 s each on 16 vCPUs (AMD EPYC, Intel Xeon).", "ωB97X-D3(BJ) relaxation of a complex, its vibrations, and single points in four functionals, in PySCF, 2 runs (8 atoms): 913 to 1,649 s each on 16 vCPUs (AMD EPYC).", "CCSD(T) in a triple-zeta basis, and MP2 in that and a quadruple-zeta one, in PySCF, 2 runs (8 atoms): 3,901 to 6,671 s each on 32 vCPUs (AMD EPYC).", "CCSD(T) in a triple-zeta basis, and MP2 in that and a quadruple-zeta one, in PySCF, 4 runs (4 atoms): 186 to 289 s each on 8 vCPUs (AMD EPYC)."]}